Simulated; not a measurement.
{"formula": "BaCaMgSb2", "space_group": "Cmc2_1", "property": "band gap", "method": {"name": "HSE06, without phonons or spin–orbit coupling, but for the values that name the coupling", "program": "dft"}, "notes": ["HSE06's band edges were sought on its k-mesh, at points where the ground state's bands lie at or near their edges, and where its own levels pointed to a narrower gap. So a place that symmetry doesn't fix is usually taken from those bands, and is only rough.", "The change that spin–orbit coupling makes to the gap is from HSE06 made self-consistent with it.", "In our tests on 16 gaps under 4 eV, HSE06 with the coupling was 0.2 eV narrower than measured on average, and it can be 1 eV narrower in an ionic crystal.", "Coordinates of k are in the reciprocal axes of the conventional cell."], "structure": {"cell": {"a": 4.768, "b": 18.712, "c": 7.408}, "sites": [["Ba", "4a", 0, 0.1978, 0], ["Ca", "4a", 0, 0.0208, 0.2875], ["Mg", "4a", 0, 0.4068, 0.117], ["Sb", "4a", 0, 0.1643, 0.5167], ["Sb", "4a", 0, 0.4425, 0.5036]], "relaxed_in": "r²SCAN+rVV10", "starting_structure": "a guess, made by putting other elements into another crystal's structure, and relaxing or resizing it with learned potentials"}, "values": {"band_gap_eV": 0.76, "gap_type": "indirect", "valence_top_at": "Γ", "conduction_bottom_at": "zone-boundary point k = (0, 1, 0)", "least_direct_gap_eV": 1.05, "least_direct_gap_at": "near k = (0, 0.52, 0)", "band_gap_with_spin_orbit_eV": 0.64, "least_direct_gap_with_spin_orbit_eV": 0.96}, "ground_state": {"method": "r²SCAN+rVV10", "program": "dft", "energy_above_hull_meV_per_atom": 0, "band_gap_eV": 0.58, "band_gap_with_spin_orbit_eV": 0.48, "magnetic_order": "none"}, "notes_on_the_results": {"on_the_method": {"known_error": "In our tests on 27 semiconductors to which it gave under 1 eV, HSE06 missed the measured gap by 0.2 eV on average."}}, "run_times": {"this_property": ["HSE06 single point with band energies, 2 runs (10 atoms): 27 s (36 k-points, bands at 1 k-point) and 46 s (48 k-points, bands at 2 k-points) on 16 vCPUs (AMD EPYC).", "HSE06+SOC single point with band energies (10 atoms, 36 k-points, bands at 1 k-point): 2.5 min on 32 vCPUs (AMD EPYC).", "Together these used 1.7 vCPU-hours."]}}